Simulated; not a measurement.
{"property": "nucleation of a metal on a surface: a small cluster, flat against heaped", "metal": "Rh", "atoms": 4, "substrate": "monolayer 1T-SnS₂", "series": ["Rh clusters on monolayer 1T-SnS₂, by the number of atoms", "Clusters of 4 atoms on monolayer 1T-SnS₂, by the metal", "Clusters of 4 Rh atoms, by the substrate"], "slab": "It's one free-standing layer. Its cell has 48 atoms.", "method": "Plane-wave PAW DFT, with a dipole correction, a 2×2 k-mesh and 0.03 eV of Gaussian smearing, from which the energies are extrapolated to none. r²SCAN+rVV10 (cutoff 450 eV) chose the structures. PBEsol (420 eV) and rev-vdW-DF2 (420 eV) relaxed those again wherever they give a value, with no wider search. Each of these has its own lattice constant. HSE06+D3(BJ) (420 eV) gives single points on r²SCAN+rVV10's structures. In the DFT code each final energy had a search for lower electronic states with collinear spins, which doesn't try every magnetic order. There is no spin–orbit, zero-point or thermal term, and no vibrations were calculated. The free atom is in each method's lowest state, which needn't be the real atom's.", "search": "The learned potentials PET-MAD-S v1.6.0 and PET-OMat-S v1.0.0 (with D3) and a third one relaxed 450 random, grown and altered starts, and any that split or came within 4.3 Å of its periodic image was dropped. r²SCAN+rVV10 at 450 eV on a 1×1 k-mesh shifted off Γ began to relax 23 of their low structures, and went on with 4, of which 3 had the full settings. A potential also chose some of the relaxations' steps, but every structure here ends on DFT's own forces (at most 0.06 eV/Å, or 0.08 in the other relaxed methods).", "definitions": "A cluster is heaped if an atom sits on top of others, or stands over 1.2 Å above one and clearly further from the slab, so an upright one counts. Any other is called flat, and can be tilted, puckered or even three-dimensional. Either may be a saddle. One under which a bond of the slab has parted counts apart, as reacted. Reactions, alloying and defects weren't searched for. But for their difference, the energies are of the lower of flat and heaped, and a positive binding is a gain.", "known_errors": "This method missed our own marks against measurements. In r²SCAN+rVV10, dimers' binding on metals had a median error of 47% (0.09 eV; always guessing the measured median gives 34%), too strong in 6 of 14, with the right sign in 10 of 11 changes over 0.1 eV. Lone atoms' binding, nearly all on metals, had a median error of 26% (0.53 eV; always guessing the measured median gives 15%), too strong in 21 of 26, with the right sign in 48 of 62 changes over 0.1 eV. Whether the flat cluster of six is the lower gave the observed wetting in 50 of 59 pairs, and wrongly said 'wets' in 9 and 'does not wet' in 0, while guessing that metals alone are wetted gets 50. No nitride, silica or passivated face was among these. A search of twice the effort from another seed, on 25 random pairs of this sort, ended over 0.1 eV lower for 8 of 129 structures and as much higher for 1 (by at most 1.2 eV, or 11% of that one's binding against free atoms). It found 6 forms that the first hadn't, and missed 3. With a denser mesh (and a metal one layer thicker) or a wider sheet, the binding per atom of 12 clusters of four against free atoms moved by at most 0.09 eV (2%). Heaped less flat moved by at most 0.11 eV (10% of its mean size), but for one case whose new search missed the lowest heap, by 2.0 eV.", "doubts": ["Some of these results are doubtful; see the notes after them."], "note": "Its flat form's atoms differ in height by 1.2 Å, so that form isn't a level layer.", "energies_eV": {"heaped less flat, for the whole cluster (positive if flat is lower)": {"r²SCAN+rVV10": 1.33, "PBEsol": 1.78, "rev-vdW-DF2": 1.52, "HSE06+D3(BJ)": 1.32}, "binding per atom, against lone adatoms": {"r²SCAN+rVV10": -0.47, "PBEsol": -0.42, "rev-vdW-DF2": -0.42, "HSE06+D3(BJ)": -0.61}, "binding of the last atom, against a lone adatom": {"r²SCAN+rVV10": -0.36}, "energy per atom over the bulk metal": {"r²SCAN+rVV10": 1.61, "PBEsol": 1.39, "rev-vdW-DF2": 1.37}, "binding per atom, against free atoms": {"r²SCAN+rVV10": 4.17, "PBEsol": 5.29, "rev-vdW-DF2": 4.74, "HSE06+D3(BJ)": 3.64}, "binding against two clusters, of 2 and 2 atoms": {"r²SCAN+rVV10": 0.34, "HSE06+D3(BJ)": -0.07}}, "agreement_on_the_sign": {"heaped less flat, for the whole cluster (positive if flat is lower)": "all 4 methods agree", "binding per atom, against lone adatoms": "all 4 methods agree"}, "reacted_over_the_lowest_intact_in_r²SCAN+rVV10_eV": -4.67, "structures_in_r²SCAN+rVV10": {"surface_cell_ang": [[14.62, 0.0], [7.31, 12.66]], "flat": {"shape": "three-dimensional", "raised_atoms": 0, "distances_between_neighbours_ang": [2.56, 2.56, 2.77, 2.77, 2.84], "each_atom's_nearest_in_the_slab_ang": ["S 2.19, S 2.40", "S 2.15, S 2.33, S 2.33", "S 2.19, S 2.40", "S 2.26, S 2.26, S 2.42, Sn 2.50"], "heights_over_the_clean_slab's_highest_atom_but_H_ang": [1.38, 1.1, 1.38, 0.19], "largest_move_of_a_slab_atom_but_H_ang": 0.84, "bader_charge_e": 0.59, "atoms'_Hirshfeld_moments_muB": [0.4, 0.0, -0.4, 0.0], "moment_of_the_cell_muB": 0.0, "highest_filled_and_lowest_empty_level_on_the_mesh_from_the_vacuum_eV": [-5.02, -4.79], "binding_within_the_cluster_lifted_off_and_frozen_eV": 7.6, "binding_of_that_frozen_cluster_to_the_slab_eV": 9.09, "distance_to_its_periodic_image_ang": 11.3, "atoms_from_its_middle_ang": ["Rh 0.58 -1.30 0.37", "Rh 1.92 1.11 0.09", "Rh -0.84 1.15 0.37", "Rh -1.66 -0.96 -0.82"], "nearest_slab_atoms_ang": ["S 0.41 0.24 -1.18", "S -3.67 0.09 -0.90", "S -1.76 -3.22 -0.90", "S 2.00 3.07 -1.17", "S 3.66 0.20 -1.17", "S -1.62 2.96 -0.99", "S 1.76 -2.88 -0.99", "Sn -1.79 -1.03 -3.32"]}, "heaped": {"shape": "three-dimensional", "raised_atoms": 1, "distances_between_neighbours_ang": [2.46, 2.46, 2.55, 2.6, 2.6, 2.84], "each_atom's_nearest_in_the_slab_ang": ["S 2.29, S 2.29, S 2.42, Sn 2.53", "S 2.24, S 2.43", "S 2.24, S 2.43", "S 3.56"], "heights_over_the_clean_slab's_highest_atom_but_H_ang": [0.2, 1.5, 1.5, 2.74], "largest_move_of_a_slab_atom_but_H_ang": 0.86, "bader_charge_e": 0.62, "atoms'_Hirshfeld_moments_muB": [0.0, 0.5, 0.5, 1.2], "moment_of_the_cell_muB": 2.0, "highest_filled_and_lowest_empty_level_on_the_mesh_from_the_vacuum_eV": [-5.0, -4.64], "binding_within_the_cluster_lifted_off_and_frozen_eV": 9.07, "binding_of_that_frozen_cluster_to_the_slab_eV": 6.29, "distance_to_its_periodic_image_ang": 11.8, "atoms_from_its_middle_ang": ["Rh -0.79 -0.45 -1.28", "Rh 0.01 1.65 0.01", "Rh 1.43 -0.82 0.01", "Rh -0.65 -0.38 1.26"], "nearest_slab_atoms_ang": ["S 1.29 0.75 -1.59", "S -0.99 -2.73 -1.40", "S -2.86 0.51 -1.40", "S 2.58 -2.40 -1.42", "S -0.79 3.44 -1.42", "Sn -0.89 -0.51 -3.81"]}, "reacted": {"shape": "planar", "distances_between_neighbours_ang": [2.58, 2.67, 2.89], "each_atom's_nearest_in_the_slab_ang": ["S 2.28, S 2.29, S 2.31, Sn 2.47", "S 2.22, S 2.30, Sn 2.45", "S 2.26, S 2.26, S 2.38, Sn 2.51", "S 2.23, S 2.31, S 2.35, Sn 2.45"], "heights_over_the_clean_slab's_highest_atom_but_H_ang": [0.24, -0.31, 0.3, 0.25], "slab_bonds_parted": {"S–Sn": 3}, "largest_move_of_a_slab_atom_but_H_ang": 0.9, "bader_charge_e": 0.24, "atoms'_Hirshfeld_moments_muB": [0.0, 0.0, 0.0, 0.0], "moment_of_the_cell_muB": 0.0, "highest_filled_and_lowest_empty_level_on_the_mesh_from_the_vacuum_eV": [-5.5, -5.02], "distance_to_its_periodic_image_ang": 7.9, "atoms_from_its_middle_ang": ["Rh -1.95 2.47 0.12", "Rh 0.45 1.70 -0.43", "Rh -0.01 -0.86 0.18", "Rh 1.51 -3.31 0.13"], "nearest_slab_atoms_ang": ["S 1.97 0.22 0.23", "S -0.67 -3.00 0.49", "S -0.12 3.84 0.17", "S -2.14 0.20 0.34", "S -3.91 3.68 0.14", "S 3.72 -2.63 0.01", "S 1.67 -5.66 0.05", "Sn 1.69 -3.63 -2.29", "Sn 2.04 2.73 -1.98", "Sn -1.83 2.55 -2.35", "Sn -0.04 -0.33 -2.28"]}}, "states_in_HSE06+D3(BJ)": {"flat": {"moment_of_the_cell_muB": 0.0, "highest_filled_and_lowest_empty_level_on_the_mesh_from_the_vacuum_eV": [-5.18, -4.6]}, "heaped": {"moment_of_the_cell_muB": 2.0, "highest_filled_and_lowest_empty_level_on_the_mesh_from_the_vacuum_eV": [-5.03, -4.39]}, "clean slab": {"band_edges_from_the_vacuum_on_a_3x3_mesh_through_Gamma_eV": [-7.41, -4.94]}, "D3's_part_of_heaped_less_flat_which_can_jump_with_coordination_eV": 0.2}, "lone_adatom": {"binding_against_the_free_atom_eV": {"r²SCAN+rVV10": 4.64, "PBEsol": 5.71, "rev-vdW-DF2": 5.16, "HSE06+D3(BJ)": 4.25}, "in_r²SCAN+rVV10": {"each_atom's_nearest_in_the_slab_ang": ["S 2.28, S 2.28, S 2.29, Sn 2.45"], "heights_over_the_clean_slab's_highest_atom_but_H_ang": [0.17], "largest_move_of_a_slab_atom_but_H_ang": 0.81, "bader_charge_e": 0.16, "atoms'_Hirshfeld_moments_muB": [0.6], "moment_of_the_cell_muB": 1.0, "highest_filled_and_lowest_empty_level_on_the_mesh_from_the_vacuum_eV": [-5.86, -5.25]}}, "free_atom's_unpaired_electrons": {"r²SCAN+rVV10": 3.0, "PBEsol": 3.0, "rev-vdW-DF2": 3.0, "HSE06+D3(BJ)": 3.0}, "bulk_metal_cohesive_energy_eV": {"r²SCAN+rVV10": 5.79, "PBEsol": 6.68, "rev-vdW-DF2": 6.11}, "clean_slab_in_r²SCAN+rVV10": {"band_edges_from_the_vacuum_on_a_3x3_mesh_through_Gamma_eV": [-7.12, -5.16]}, "other_runs": "Those of the lone adatom, the clean slab and the other references are in this pair's record of two atoms, and each smaller cluster's in its own.", "notes_on_the_results": {"doubts": ["With 2, 3 and 4 Rh a reacted structure lies lower in r²SCAN+rVV10, so the intact ones that the energies use are only metastable."]}, "run_times": ["relaxations with a learned potential, and not DFT, 5 runs (52 atoms): 1 to 14 s each on one shared H100.", "search for a cluster's structures on the learned potential PET-MAD-S v1.6.0 (52 atoms): 291 s on 8 vCPUs (AMD EPYC).", "search for a cluster's structures on the learned potential PET-OMat-S v1.0.0 (52 atoms): 211 s on 8 vCPUs (AMD EPYC).", "r²SCAN+rVV10 points of a first look at a cluster, in the DFT code, 14 runs (52 atoms): 120 to 508 s each on 8 vCPUs (AMD EPYC, AMD EPYC 9755, Intel Xeon).", "r²SCAN+rVV10 points of a first look at a cluster (first steps chosen on PET-MAD-S v1.6.0, corrected to them), in the DFT code, 5 runs (52 atoms): 155 to 439 s each on 8 vCPUs (AMD EPYC 9755, Intel Xeon).", "r²SCAN+rVV10 points of a first look at a cluster (first steps chosen on PET-OMat-S v1.0.0, corrected to them), in the DFT code, 4 runs (52 atoms): 138 to 213 s each on 8 vCPUs (AMD EPYC, AMD EPYC 9755).", "r²SCAN+rVV10 points that relax a cluster (first steps chosen on PET-OMat-S v1.0.0, corrected to them), in the DFT code (52 atoms): 50 s on 8 vCPUs (AMD EPYC 9755).", "r²SCAN+rVV10 points that relax a cluster (first steps chosen on PET-MAD-S v1.6.0, corrected to them), in the DFT code, 2 runs (52 atoms): 229 to 992 s each on 8 vCPUs (Intel Xeon).", "r²SCAN+rVV10 points that relax a cluster, in the DFT code (52 atoms): 312 s on 8 vCPUs (AMD EPYC 9755).", "r²SCAN+rVV10 points that relax a cluster, with the search for lower states (first steps chosen on PET-OMat-S v1.0.0, corrected to them), in the DFT code (52 atoms): 372 s on 16 vCPUs (AMD EPYC).", "r²SCAN+rVV10 points that relax a cluster, with the search for lower states, in the DFT code (52 atoms): 485 s on 16 vCPUs (Intel Xeon).", "r²SCAN+rVV10 points that relax a cluster, with the search for lower states (first steps chosen on PET-MAD-S v1.6.0, corrected to them), in the DFT code (52 atoms): 295 s on 16 vCPUs (AMD EPYC).", "PBEsol points that relax a cluster, with the search for lower states (first steps chosen on PET-OMat-S v1.0.0, corrected to them), in the DFT code (52 atoms): 195 s on 16 vCPUs (AMD EPYC 9755).", "rev-vdW-DF2 points that relax a cluster, with the search for lower states (first steps chosen on PET-OMat-S v1.0.0, corrected to them), in the DFT code (52 atoms): 370 s on 16 vCPUs (Intel Xeon 6975P-C).", "HSE06+D3(BJ) single point of a cluster on its slab, with the search for lower states, in the DFT code, 2 runs (52 atoms): 66 to 70 s each on one H100.", "r²SCAN+rVV10 single points of a cluster lifted off its slab, with the search for lower states, in the DFT code, 2 runs (4 atoms): 222 to 351 s each on 8 vCPUs (AMD EPYC 9755).", "PBEsol points that relax a cluster, with the search for lower states, in the DFT code (52 atoms): 199 s on 16 vCPUs (Intel Xeon 6975P-C).", "rev-vdW-DF2 points that relax a cluster, with the search for lower states, in the DFT code (52 atoms): 349 s on 16 vCPUs (Intel Xeon 6975P-C)."]}